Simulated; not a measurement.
{"series": "Adsorption of oxidants on hydroxylated monoclinic ZrO₂(-111), with 4.5 bridging OH per nm²", "what_changes": "the oxidant", "about": "These values are gathered from the members' own records, and the series may have further members that aren't given here. A pair of members is compared in the methods that have both. The methods disagree on it if two put it in opposite orders, each by more than any stated margin, and it's otherwise too close to tell if one is within that margin. Signs are counted likewise. A percentage is null where the mean size is within the margin. Agreement between methods doesn't show that they're right.", "quantities": [{"quantity": "adsorption energy, in eV", "methods_and_checks": ["Plane-wave PAW DFT, with one adsorbate in a periodic slab's cell. A learned potential proposed the poses, r²SCAN+rVV10 relaxed the best, and the other functionals took its lowest structure, which they relaxed again on metals and left as it was elsewhere, so another form may be lower in them. Each value is for the lowest structure found in which the adsorbate stays whole, counted from the clean slab and the free adsorbate, and is negative for binding. A member that reacted in every start, or in effect in its lowest structure, is missing. Reactions weren't searched for and no barrier was calculated, so a member with no remark on a lower product may be only metastable too. Members can also differ in their cell, as each one's coverage shows, and unlike surfaces in their slab's thickness and in how fully they're ended."], "members": [{"member": "H2O", "note": "0.8 per nm²; O bonded to the surface's Zr at 2.26 Å, hydrogen-bonded, with 1 Zr–O bond of the slab opened; its class is unchecked against measurements", "r²SCAN+rVV10": -1.23, "rev-vdW-DF2": -1.09, "RPBE-D3": -1.0, "HSE06-D3": -1.21, "ωB97M-V": -1.15}, {"member": "H2O2", "note": "0.8 per nm²; O bonded to the surface's Zr at 2.28 Å, hydrogen-bonded, with 1 Zr–O bond of the slab opened; the search also met a lower product of a reaction, at -1.63 eV in r²SCAN+rVV10; its class is unchecked against measurements", "r²SCAN+rVV10": -1.42, "rev-vdW-DF2": -1.28, "RPBE-D3": -1.14, "HSE06-D3": -1.4, "ωB97M-V": -1.32}, {"member": "O2", "note": "0.8 per nm²; O bonded to the surface's Zr at 2.71 Å; its class is unchecked against measurements", "r²SCAN+rVV10": -0.26, "rev-vdW-DF2": -0.19, "RPBE-D3": -0.1, "HSE06-D3": -0.17, "ωB97M-V": -0.22}, {"member": "O3", "note": "0.8 per nm²; O bonded to the surface's Zr at 2.43 Å, hydrogen-bonded; its class is unchecked against measurements", "r²SCAN+rVV10": -0.97, "rev-vdW-DF2": -0.71, "RPBE-D3": -0.26, "HSE06-D3": -0.61, "ωB97M-V": -0.62}, {"member": "N2O", "note": "0.8 per nm²; O bonded to the surface's Zr at 2.60 Å; its class is unchecked against measurements", "r²SCAN+rVV10": -0.48, "rev-vdW-DF2": -0.36, "RPBE-D3": -0.27, "HSE06-D3": -0.45, "ωB97M-V": -0.54}, {"member": "CO2", "note": "0.8 per nm²; O bonded to the surface's Zr at 2.28 Å, with 1 Zr–O bond of the slab opened; its class is unchecked against measurements", "r²SCAN+rVV10": -1.16, "rev-vdW-DF2": -0.86, "RPBE-D3": -0.39, "HSE06-D3": -1.32, "ωB97M-V": -1.2}], "agreement": {"margin": 0.05, "all methods": {"on_each_member's_sign": {"agree": 6, "disagree": 0}, "on_each_pair's_order": {"agree": 13, "disagree": 1, "too_close_to_tell": 1}}, "rev-vdW-DF2 against r²SCAN+rVV10": {"on_each_member's_sign": {"agree": 6, "disagree": 0}, "on_each_pair's_order": {"agree": 15, "disagree": 0}, "mean_difference": 0.172, "mean_absolute_difference_as_percent_of_the_mean_size": 18.7, "mean_absolute_difference_in_changes_between_members_as_percent_of_their_mean_size": 19.1}, "RPBE-D3 against r²SCAN+rVV10": {"on_each_member's_sign": {"agree": 6, "disagree": 0}, "on_each_pair's_order": {"agree": 14, "disagree": 0, "too_close_to_tell": 1}, "mean_difference": 0.393, "mean_absolute_difference_as_percent_of_the_mean_size": 42.8, "mean_absolute_difference_in_changes_between_members_as_percent_of_their_mean_size": 55.8}, "HSE06-D3 against r²SCAN+rVV10": {"on_each_member's_sign": {"agree": 6, "disagree": 0}, "on_each_pair's_order": {"agree": 14, "disagree": 1}, "mean_difference": 0.06, "mean_absolute_difference_as_percent_of_the_mean_size": 12.3, "mean_absolute_difference_in_changes_between_members_as_percent_of_their_mean_size": 34.2}, "ωB97M-V against r²SCAN+rVV10": {"on_each_member's_sign": {"agree": 6, "disagree": 0}, "on_each_pair's_order": {"agree": 14, "disagree": 0, "too_close_to_tell": 1}, "mean_difference": 0.0783, "mean_absolute_difference_as_percent_of_the_mean_size": 12.1, "mean_absolute_difference_in_changes_between_members_as_percent_of_their_mean_size": 30.5}}}]}